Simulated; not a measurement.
{"subject": "Segregation of Pd to the (11-22)[1-100] symmetric tilt boundary of Ru (hcp)", "series": ["Guests at the (11-22)[1-100] symmetric tilt boundary of Ru (hcp), in which the guest changes", "Pd at the grain boundaries of Ru (hcp), in which the boundary changes", "Pd at the (11-22)[1-100] symmetric tilt boundary of hcp metals, in which the host changes"], "method": "Plane-wave PAW r²SCAN, at a cutoff of 450 eV, with no spin–orbit coupling, zero-point energy or entropy. The periodic cell has 176 sites and one guest for every 0.95 nm² of the boundary, 10.1 Å from its images. Its size is fixed, and its second boundary, whose atoms are held, is 12.7 Å away. The learned potential PET-MAD proposed forms at the boundary from 19 starts. r²SCAN relaxed 4 of those forms, mostly the likeliest to be lowest. The perfect crystal, in a cell of 96 sites, was searched likewise. The starts had the guest both on sites and in holes, and an atom that it replaces goes to the perfect crystal. A guest beside a vacancy wasn't tried, and a large one may lie lower there. Relaxations ran to 0.015 eV/Å, looser than the program's default, on 4 k-points with a Gaussian smearing of 0.25 eV. Each energy is a single point on 25 k-points, at a smearing of 0.15 eV, with a search for lower electronic states, extrapolated to no smearing. In those the program solves a few k-points and interpolates to the rest, which isn't its default, and the search's trials take a coarser mesh. The other cells' meshes are about as dense. The other methods are such single points on r²SCAN's lowest structures, scaled to their own volume of Ru: PBEsol (360 eV, lengths × 0.9954) and RPBE (360 eV, lengths × 1.0116). Neighbours are an element's atoms up to 1.25 times as far as its nearest. A segregation energy is a form's energy less that of the guest's lowest form in the perfect crystal, so a negative one means that the boundary binds it. Whether the guest would dissolve or precipitate isn't tested.", "known_errors": "In our tests on 14 cases in metals, twice the area moved the lowest segregation energy by 0.04 eV on average (6% of the mean size, and at most 0.20 eV), and the change in the work of separation by 0.05 eV on average (5% of the mean size, and at most 0.39 eV). Harder searches on other potentials found a form over 0.05 eV lower, in the bulk or at the boundary, in none of 40 random cases, and on the faces in 1 of 40.", "lab_check": "This sort missed its lab check, of segregation energies in metals. Differences between guests' enthalpies in one metal were off by 0.43 eV, or 139% of their measured size. The median of three of our higher-energy boundaries stood for a polycrystal. Ours is the lowest site's energy at 0 K, while a measurement is made hot, and averages over many sites.", "clean_boundary": {"method": "r²SCAN", "crystal": "hcp", "disorientation_deg": 64.8, "energy_J_m2": 0.768, "excess_volume_A": 0.13, "work_of_separation_J_m2": 6.07, "roomiest_hole_radius_A": 2.03, "roomiest_hole_radius_in_the_bulk_A": 1.89, "repeat_in_coincidence_cells": 1, "found_by": "A search of 2,347 trials on interatomic potentials, ranked by the learned PET-MAD, varied the grains' slide, the boundary's number of atoms and its repeat, at the crystal's composition. r²SCAN relaxed the lowest candidates, and this is the lowest of those that ended soundly, or the simplest that ties with it."}, "in_the_perfect_crystal": [{"form": "in place of Ru", "r²SCAN": {"site_without_the_guest": {"neighbours": "12 Ru at a mean 2.67 Å", "Voronoi_volume_A3": 13.5}, "guest_to_neighbours_A": {"Ru": [2.67, 2.67, 2.67, 2.67, 2.67, 2.67, 2.72, 2.72, 2.72, 2.72, 2.72, 2.72]}, "guest_Voronoi_volume_A3": 13.9, "largest_move_of_the_host_A": 0.03, "guest_Bader_charge_e": -0.28}}], "at_the_boundary": [{"form": "in place of Ru, on the plane (the roomiest site)", "such_places_per_nm2": 8.46, "r²SCAN": {"site_without_the_guest": {"neighbours": "12 Ru at a mean 2.71 Å", "Voronoi_volume_A3": 14.2}, "guest_to_neighbours_A": {"Ru": [2.65, 2.71, 2.71, 2.71, 2.73, 2.73, 2.74, 2.74, 2.76, 2.77, 2.77, 2.77]}, "guest_Voronoi_volume_A3": 14.6, "largest_move_of_the_host_A": 0.03, "guest_Bader_charge_e": -0.29, "segregation_energy_eV": -0.25}}, {"form": "in place of Ru, 1.2 Å from the plane", "such_places_per_nm2": 16.92, "r²SCAN": {"site_without_the_guest": {"neighbours": "11 Ru at a mean 2.66 Å", "Voronoi_volume_A3": 13.8}, "guest_to_neighbours_A": {"Ru": [2.55, 2.65, 2.65, 2.66, 2.68, 2.69, 2.69, 2.69, 2.7, 2.76, 2.79]}, "guest_Voronoi_volume_A3": 14.3, "largest_move_of_the_host_A": 0.05, "guest_Bader_charge_e": -0.28, "segregation_energy_eV": -0.13}}, {"form": "in place of Ru, 3.5 Å from the plane (the tightest site)", "such_places_per_nm2": 16.92, "r²SCAN": {"site_without_the_guest": {"neighbours": "12 Ru at a mean 2.67 Å", "Voronoi_volume_A3": 13.4}, "guest_to_neighbours_A": {"Ru": [2.66, 2.66, 2.67, 2.67, 2.67, 2.69, 2.69, 2.7, 2.72, 2.72, 2.73, 2.76]}, "guest_Voronoi_volume_A3": 13.8, "largest_move_of_the_host_A": 0.04, "guest_Bader_charge_e": -0.28, "segregation_energy_eV": -0.06}}, {"form": "in place of Ru, 2.3 Å from the plane", "such_places_per_nm2": 16.92, "r²SCAN": {"site_without_the_guest": {"neighbours": "12 Ru at a mean 2.68 Å", "Voronoi_volume_A3": 13.6}, "guest_to_neighbours_A": {"Ru": [2.65, 2.67, 2.68, 2.68, 2.69, 2.7, 2.7, 2.73, 2.73, 2.74, 2.75, 2.75]}, "guest_Voronoi_volume_A3": 14.0, "largest_move_of_the_host_A": 0.05, "guest_Bader_charge_e": -0.29, "segregation_energy_eV": -0.05}}], "lowest_form": {"segregation_energy_eV": {"r²SCAN": -0.25, "PBEsol": -0.23, "RPBE": -0.24}, "agreement": "The methods agree on the sign. In r²SCAN, PBEsol and RPBE the boundary binds the guest. They span 0.02 eV, or 8% of the largest."}, "cohesion": {"method": "The cell is parted at the weakest cut that was found for the clean boundary (others may be as weak) by 13 Å of vacuum, with a dipole correction, and relaxed. The change in the work of separation is the guest's energy on the faces less that in its lowest form at the boundary (Rice and Wang's measure), so a positive one strengthens it and a negative one embrittles it. This is ideal brittle parting, with no plasticity, and it matters only as far as the guest gathers there. r²SCAN relaxed 3 of the potential's forms on the faces.", "lab_check": "This sort passed its lab check, of the sign of a guest's effect on cohesion in metals. Most of those measurements are loose, and the size of the change is unchecked.", "doubts": ["Some of these results are doubtful; see the notes after them."], "with_the_guest_in_its_lowest_form_on_or_just_under_either_face": {"form": "in place of Ru, 0.1 Å beyond the outermost plane of a face", "r²SCAN": {"site_without_the_guest": {"neighbours": "7 Ru at a mean 2.61 Å"}, "guest_to_neighbours_A": {"Ru": [2.66, 2.68, 2.69, 2.7, 2.71, 2.73, 2.73]}, "largest_move_of_the_host_A": 0.08, "guest_Bader_charge_e": -0.27, "change_in_work_function_eV": 0.01, "segregation_energy_eV": -1.24}, "change_in_work_of_separation_eV_per_guest": {"r²SCAN": -1.0, "PBEsol": -0.99, "RPBE": -1.0}, "at_this_coverage": {"r²SCAN": {"J_m2": -0.17, "percent_of_the_clean_work": -2.8}}, "agreement": "The methods agree on the sign. In r²SCAN, PBEsol and RPBE it lowers the work of separation of the boundary. They span 0.01 eV, or 1% of the largest."}, "with_the_guest_left_where_that_cut_finds_it": "the same form", "notes_on_the_results": {"doubts": ["In r²SCAN, on the faces, the cell without the guest is magnetic, which may be an artefact."]}}, "structure": {"about": "The lowest form at the boundary, relaxed in r²SCAN, in Å, from the guest outwards. The boundary is normal to z.", "cell": [[9.367, 5.048, 0.0], [0.0, 10.095, 0.0], [0.0, 0.0, 25.381]], "atoms": "Pd 0.00 0.00 0.00; Ru -0.83 -2.52 0.00; Ru -0.81 2.58 0.00; Ru 1.54 1.85 1.25; Ru 1.54 1.85 -1.26; Ru -0.82 1.14 -2.34; Ru -0.82 1.14 2.35; Ru -0.01 -1.42 2.35; Ru -0.01 -1.42 -2.35; Ru -2.36 -0.70 1.25; Ru 2.36 -0.70 1.26; Ru 2.36 -0.70 -1.26; Ru -2.37 -0.71 -1.25; Ru 1.53 -3.22 1.25; Ru 1.53 -3.22 -1.25; Ru 1.54 0.40 3.50; Ru 1.54 0.40 -3.50; Ru -3.15 1.83 1.25; Ru -3.15 1.83 -1.25; Ru 0.00 3.64 2.32; Ru 0.00 3.64 -2.33; Ru 3.87 -2.49 0.00; Ru -0.82 -3.93 -2.33; Ru -0.82 -3.93 2.33; Ru 3.88 2.56 0.00; Ru 3.87 1.13 2.33; Ru 3.87 1.13 -2.33; Ru -3.15 -3.22 1.25; Ru -3.15 -3.22 -1.25; Ru -0.80 -0.32 4.63; Ru -0.80 -0.32 -4.63; Ru 2.33 -2.13 3.51; Ru 2.33 -2.13 -3.51; Ru -3.15 0.40 3.51; Ru -3.15 0.40 -3.51; Ru -2.36 -2.13 3.51; Ru -2.36 -2.13 -3.51; Ru -0.01 -5.02 0.00; Ru 2.34 4.35 -1.25; Ru 2.34 4.35 1.25; Ru 2.33 2.92 3.51; Ru -0.02 2.20 4.63; Ru 2.33 2.92 -3.51; Ru -0.02 2.20 -4.63; Ru -2.36 2.92 3.51; Ru -2.36 2.92 -3.51; Ru 4.68 -1.40 2.32; Ru 4.67 -1.40 -2.32; Ru -4.67 -1.40 2.32; Ru -4.68 -1.40 -2.33; Ru -0.02 -2.84 4.62; Ru -0.02 -2.84 -4.62; Ru 3.88 -0.32 4.62; Ru 3.88 -0.32 -4.63; Ru 1.54 -1.06 5.79; Ru 1.54 -1.06 -5.79; Ru -2.35 -5.74 1.25; Ru -2.35 -5.74 -1.25; Ru 2.32 1.46 5.78; Ru 2.32 1.46 -5.78; Ru -2.36 1.46 5.79; Ru -2.36 1.46 -5.79; Ru -3.15 -4.66 -3.51; Ru -3.15 -4.66 3.51; Ru 1.54 5.44 3.50; Ru 1.54 5.44 -3.51; Ru -3.15 -1.06 5.79; Ru -3.15 -1.06 -5.79; Ru -4.68 -5.01 0.00; Ru 4.68 5.09 0.00; Ru 4.66 2.20 4.62; Ru 4.66 2.20 -4.63; Ru -0.02 0.75 6.91; Ru -0.02 0.75 -6.91; Ru -0.80 -5.37 4.62; Ru -0.80 -5.37 -4.63; Ru -0.80 -1.77 6.91; Ru -0.80 -1.77 -6.91; Ru 2.32 -3.58 5.78; Ru 1.54 3.99 5.78; Ru 1.54 3.99 -5.79; Ru 2.32 -3.58 -5.79; Ru -2.36 -3.58 5.79; Ru -2.36 -3.58 -5.79; Ru 3.87 6.17 2.32; Ru 3.87 6.17 -2.32; Ru 3.88 4.73 4.62; Ru 3.88 4.73 -4.62; Ru -0.80 3.28 6.91; Ru -0.80 3.28 -6.91; Ru 3.88 -1.77 6.91; Ru 3.88 -1.77 -6.91; Ru -0.02 -4.30 6.91; Ru -0.02 -4.30 -6.92; Ru 4.67 0.75 6.91; Ru 4.67 0.75 -6.91; Ru 2.32 0.01 8.07; Ru 2.32 0.01 -8.07; Ru -2.36 0.01 8.07; Ru -2.36 0.01 -8.07; Ru 3.88 3.28 6.91; Ru 3.88 3.28 -6.91; Ru 1.54 -2.51 8.07; Ru 1.54 -2.51 -8.07; Ru 1.54 2.54 8.07; Ru 1.54 2.54 -8.07; Ru -3.14 -6.11 5.78; Ru -3.14 -6.11 -5.79; Ru -3.14 -2.51 8.07; Ru -3.14 -2.51 -8.07; Ru -3.14 2.54 8.07; Ru -3.14 2.54 -8.07; Ru -0.02 -0.71 9.19; Ru -0.02 -0.71 -9.19; Ru -0.81 1.82 9.18; Ru -0.81 1.82 -9.19; Ru -0.81 -3.23 9.18; Ru -0.81 -3.23 -9.19; Ru 4.66 7.25 -4.63; Ru 4.67 7.25 4.62; Ru -2.36 -5.03 8.07; Ru -2.36 -5.03 -8.07; Ru 2.32 5.06 8.07; Ru 2.32 5.06 -8.07; Ru 3.88 1.82 9.18; Ru 3.88 1.82 -9.19; Ru 4.66 5.80 6.91; Ru 4.66 5.80 -6.91; Ru -0.02 4.34 9.18; Ru -0.02 4.34 -9.19; Ru 4.67 -0.71 9.18; Ru 4.66 -0.71 -9.19; Ru 1.52 1.09 10.36; Ru 1.52 1.09 -10.37; Ru 2.34 -1.43 10.37; Ru -2.35 -1.43 10.37; Ru 2.34 -1.43 -10.37; Ru -2.35 -1.43 -10.37; Ru -3.16 1.10 10.36; Ru -3.16 1.09 -10.37; Ru 4.67 4.34 9.18; Ru 4.67 4.34 -9.19; Ru 1.52 -3.95 10.36; Ru 1.52 -3.95 -10.37; Ru 2.34 3.62 10.37; Ru -2.35 3.62 10.37; Ru 2.34 3.62 -10.37; Ru -2.35 3.62 -10.37; Ru -0.82 0.39 11.44; Ru -0.82 0.39 -11.44; Ru -3.16 -3.95 10.36; Ru -3.16 -3.95 -10.37; Ru -0.01 -2.14 11.44; Ru -0.01 -2.14 -11.44; Ru -0.01 2.91 11.44; Ru -0.01 2.91 -11.44; Ru 3.87 0.39 11.44; Ru 3.87 0.39 -11.44; Ru 3.88 6.87 9.18; Ru 3.88 6.87 -9.19; Ru -0.82 -4.66 11.44; Ru -0.82 -4.66 -11.44; Ru 4.67 -2.14 11.44; Ru 4.67 -2.14 -11.44; Ru 4.67 2.91 11.44; Ru 4.67 2.91 -11.44; Ru 1.52 -0.35 12.69; Ru -3.16 -0.35 12.69; Ru 2.34 2.18 12.69; Ru -2.35 2.18 12.69; Ru 2.34 -2.87 12.69; Ru -2.35 -2.87 12.69; Ru 3.87 5.43 11.44; Ru 3.87 5.43 -11.44; Ru 1.52 4.70 12.69; Ru -3.16 -5.40 12.69"}, "run_times": ["relaxations with the learned potential PET-MAD, which propose the guest's sites, 3 runs (96 to 176 atoms): 105 to 189 s each on 16 vCPUs (AMD EPYC, Intel Xeon).", "r²SCAN relaxation, 5 runs (96 to 176 atoms): 79 to 325 s each on 8 vCPUs (AMD EPYC).", "r²SCAN single point, with a search for lower electronic states, in the DFT code, 2 runs (96 atoms): 659 to 1,659 s each on 8 vCPUs (AMD EPYC, Intel Xeon).", "PBEsol stresses of the perfect crystal, for its lattice, in the DFT code (2 atoms): 13 s on 16 vCPUs (AMD EPYC).", "PBEsol single point, with a search for lower electronic states, in the DFT code, 2 runs (96 atoms): 295 to 1,427 s each on 8 vCPUs (AMD EPYC, Intel Xeon).", "RPBE stresses of the perfect crystal, for its lattice, in the DFT code (2 atoms): 13 s on 16 vCPUs (AMD EPYC).", "RPBE single point, with a search for lower electronic states, in the DFT code, 2 runs (96 atoms): 255 to 432 s each on 8 vCPUs (AMD EPYC).", "r²SCAN relaxation, 5 runs (176 atoms): 149 to 282 s each on 16 vCPUs (AMD EPYC).", "r²SCAN single point, with a search for lower electronic states, in the DFT code, 2 runs (176 atoms): 58 to 324 s each on one H200.", "r²SCAN single point, with a search for lower electronic states, in the DFT code, 4 runs (176 atoms): 1,615 to 5,897 s each on 16 vCPUs (AMD EPYC, Intel Xeon 6975P-C, Intel Xeon Platinum 8259CL).", "PBEsol single point, with a search for lower electronic states, in the DFT code, 2 runs (176 atoms): 26 to 30 s each on one H100.", "PBEsol single point, with a search for lower electronic states, in the DFT code, 2 runs (176 atoms): 25 to 26 s each on one H200.", "RPBE single point, with a search for lower electronic states, in the DFT code, 2 runs (176 atoms): 27 to 37 s each on one H100.", "RPBE single point, with a search for lower electronic states, in the DFT code, 2 runs (176 atoms): 29 to 32 s each on one H200.", "r²SCAN relaxation, in which at least one calculation stopped for want of memory: 288 s on 16 vCPUs (AMD EPYC).", "r²SCAN relaxation (176 atoms): 170 s on one H200.", "r²SCAN relaxation, 4 runs (176 to 177 atoms): 86 to 186 s each on one H100.", "r²SCAN single point, with a search for lower electronic states, in the DFT code, 2 runs (176 to 177 atoms): 97 to 108 s each on one H100."]}